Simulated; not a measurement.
{"material": "Fm-3m TaC(100) on P-3m1 MgCl₂(0001)", "family": "metals on semiconductors and insulators", "design": {"substrate": "MgCl2", "film": "TaC", "fit": 1}, "method": "One abrupt interface between two stoichiometric slabs in vacuum, at 0 K, with the film strained to the substrate. Indices are on the axes of each space group's standard setting. Each crystal was relaxed beforehand in r²SCAN+rVV10 in VASP. The learned potential PET-MAD ranked its faces and endings, and with D3 chose the arrangement, and but for magnetic metals and some other magnets set the film's thinning and inner displacements and each slab's far face, which DFT holds as they are. r²SCAN+rVV10 in our DFT code (PAW, 480 eV, dipole correction) relaxed up to 6 Å on each side of the interface, and the same atoms of each slab alone, for up to three pairs of endings. The values are those of the pair with the highest work of separation less the cost of its two cuts, which is the potential's less what the bare slabs gain in DFT. Band edges are those of the unstrained bulk crystals in HSE06, plus any spin–orbit shift from r²SCAN in VASP, lined up by the atoms' potentials in each slab's middle, and followed to the interface along any field there.", "check_against_measurements": {"summary": "The barriers were compared with published measurements on 249 pairs, whatever face was measured and with a pair's two barriers related by its measured gap, and were 0.45 eV off for electrons and 0.53 for holes (root mean square), with the largest misses on wide gaps. Their differences between two substrates under one metal beat predicting none, though for electrons only narrowly without the gaps of over 5 eV, but those between two metals on one substrate didn't: they were 0.44 eV off against 0.38, though 70% of those measured at 0.2 eV or more had the right sign. The works were compared with those of 62 pairs, mostly from liquid drops on ceramics or glass and then raised by 28% (the median by which the solid metals' calculated surface energies exceed their liquids' measured surface tensions), and were 0.76 J/m² too high on average, most of all on nitrides, SiC and diamond, and their differences were worse than predicting none (1.04 against 0.54 J/m²). The dipole is unchecked. Where two metals' barriers were calculated to differ by 0.65 eV or more, the measured difference was typically a third of that, so a ranking of metals is the calculation's, and may not hold in real contacts. The 25 electron barriers that were calculated at 0.6 eV or less, with 1.5 eV or more for holes, were 0.5 eV too low on average. About a fifth of the library was added after this comparison: most of its magnets, ordered alloys and semimetals, every crystal of over 24 atoms, and those with Pr, Nd or a noble gas. Eleven electron barriers with those metals, seven of them Cr's, were then 0.77 eV off, or 0.43 without Cr on BN, which was 2.2 eV too low. Three more were stopped unfinished.", "properties": {"electron barrier": {"bar": "missed, with an error in a change of substrate of 0.63 eV, against a bar of 0.40 and 1.31 for predicting no change", "least_change_taken_as_resolved": "0.65 eV"}, "hole barrier": {"bar": "missed, with an error in a change of substrate of 0.80 eV, against a bar of 0.40 and 1.71 for predicting no change", "least_change_taken_as_resolved": "0.8 eV"}}, "failed": {"a barrier's change between two metals on one substrate": "an error of 0.44 eV, against a bar of 0.40 and 0.38 for predicting no change", "work of separation": "an error in a change of 1.04 J/m², against a bar of 0.45 and 0.54 for predicting no change"}}, "warnings": ["Nothing tests how far the two crystals would react in time, or whether this interface could be grown. Other faces, endings or oxygen contents can give very different values."], "caution": "Some of these results are doubtful; see the notes after them.", "substrate": {"formula": "MgCl2", "space_group": "P-3m1", "lattice_lengths_A": [3.615, 3.615, 5.845], "face": "(0001)", "cells_in_the_ending": 1, "outer_planes_before_relaxing": "Cl, Mg at 1.4 Å, Cl at 2.7 Å", "on_the_relaxed_bare_face": "each element's outermost atom lies at a depth of 0.0 Å for Cl and 1.4 Å for Mg", "hse06_gap_eV": 7.0, "r2scan_rvv10_gap_without_spin_orbit_coupling_eV": 6.38, "spin_orbit_coupling_included": false, "bare_ionisation_energy_eV": 8.91, "bare_electron_affinity_eV": 1.91}, "film": {"formula": "TaC", "space_group": "Fm-3m", "lattice_lengths_A": [4.455, 4.455, 4.455], "face": "(100)", "cells_in_the_ending": 1, "outer_planes_before_relaxing": "TaC, TaC at 2.2 Å", "on_the_relaxed_bare_face": "each element's outermost atom lies at a depth of 0.0 Å for C and 0.2 Å for Ta", "note": "The lattice lengths are the unstrained crystal's, and the bare levels the strained film's.", "bare_work_function_eV": 3.62}, "fit": "8 cells of TaC(100) on 7 of MgCl₂(0001), with [01-1] along [1-100], in 79.2 Å² and 180 atoms; the film is strained by +0.4% and −0.6% in the plane and +0.3% along its normal", "values": {"electron_barrier_eV": 1.06, "hole_barrier_eV": 5.94, "work_of_separation_J_per_m2": 0.35, "shortest_distance_across_A": 3.28, "interface_dipole_eV": 0.65}, "standard_errors": {}, "definitions": {"electron_barrier_eV": "The substrate's conduction edge less the Fermi level.", "hole_barrier_eV": "The Fermi level less the substrate's valence edge.", "work_of_separation_J_per_m2": "The energy to part the interface into two relaxed slabs, with the film still strained.", "shortest_distance_across_A": "The shortest distance between an atom of the substrate and one of the film.", "interface_dipole_eV": "How far joining raises the film's levels against the substrate's, from where a common vacuum level puts them."}, "search": ["the learned potential PET-MAD, with D3's dispersion, relaxed 32 placings, and has a work of separation of 0.46 J/m² for this one", "MgCl₂ ends, before relaxing and in one cell of its face, in Cl, Mg at 1.4 Å, Cl at 2.7 Å", "TaC ends, before relaxing and in one cell of its face, in TaC, TaC at 2.2 Å"], "other_endings": [], "bonding": "shortest distance across 3.28 Å (Ta–Cl, the film's atom first); contacts within 1.17 times their covalent radii and 0.7 Å of both atoms' shortest: none", "structure": {"cell_A": [[0.0, 6.261, 0.0], [-12.652, -3.13, 0.0], [0.0, 0.0, 48.0]], "symbols": "Cl Mg Cl Cl Mg Cl Cl Mg Cl Cl Mg Cl Cl Mg Cl Cl Mg Cl Cl Mg Cl Cl Mg Cl Cl Mg Cl Cl Mg Cl Cl Mg Cl Cl Mg Cl Cl Mg Cl Cl Mg Cl Cl Mg Cl Cl Mg Cl Cl Mg Cl Cl Mg Cl Cl Mg Cl Cl Mg Cl Cl Mg Cl Cl Mg Cl Cl Mg Cl Cl Mg Cl Cl Mg Cl Cl Mg Cl Cl Mg Cl Cl Mg Cl Ta C Ta C Ta C Ta C Ta C Ta C Ta C Ta C Ta C Ta C Ta C Ta C Ta C Ta C Ta C Ta C Ta C Ta C Ta C Ta C Ta C Ta C Ta C Ta C Ta C Ta C Ta C Ta C Ta C Ta C Ta C Ta C Ta C Ta C Ta C Ta C Ta C Ta C Ta C Ta C Ta C Ta C Ta C Ta C Ta C Ta C Ta C Ta C", "substrate_atoms": 84, "positions_from_the_learned_potential_A": [[-9.04, 1.04, 6.72], [-10.85, -0.0, 8.1], [-10.85, 2.08, 9.46], [-9.04, 1.04, 12.55], [-10.84, -0.0, 13.92], [-10.84, 2.09, 15.29], [-9.04, 1.04, 18.4], [-10.84, -0.0, 19.76], [-10.84, 2.09, 21.13], [-9.04, 1.04, 24.18], [-10.84, -0.0, 25.5], [-10.87, 2.07, 26.95], [-5.43, 1.04, 6.72], [-7.24, -0.0, 8.1], [-7.23, 2.08, 9.46], [-5.42, 1.04, 12.55], [-7.23, 0.0, 13.92], [-7.23, 2.09, 15.29], [-5.42, 1.04, 18.4], [-7.23, 0.0, 19.76], [-7.23, 2.09, 21.13], [-5.42, 1.03, 24.19], [-7.22, -0.01, 25.51], [-7.25, 2.07, 26.9], [-7.23, 4.17, 6.72], [-9.04, 3.13, 8.1], [-9.04, -1.05, 9.46], [-7.23, 4.17, 12.55], [-9.04, 3.13, 13.92], [-9.04, -1.04, 15.29], [-7.23, 4.17, 18.4], [-9.04, 3.13, 19.76], [-9.04, -1.04, 21.13], [-7.21, 4.17, 24.18], [-9.03, 3.13, 25.51], [-9.0, -1.06, 26.92], [-1.81, 1.04, 6.72], [-3.62, -0.0, 8.1], [-3.62, 2.08, 9.46], [-1.81, 1.04, 12.55], [-3.61, 0.0, 13.92], [-3.61, 2.09, 15.29], [-1.81, 1.04, 18.4], [-3.61, 0.0, 19.76], [-3.61, 2.09, 21.13], [-1.8, 1.02, 24.19], [-3.61, -0.01, 25.52], [-3.62, 2.08, 26.88], [-3.62, 4.17, 6.72], [-5.43, 3.13, 8.1], [-5.43, -1.05, 9.46], [-3.61, 4.17, 12.55], [-5.42, 3.13, 13.92], [-5.42, -1.04, 15.29], [-3.61, 4.17, 18.4], [-5.42, 3.13, 19.76], [-5.42, -1.04, 21.13], [-3.61, 4.18, 24.18], [-5.42, 3.13, 25.5], [-5.39, -1.06, 26.95], [-10.85, -2.09, 6.72], [-0.01, 6.26, 8.1], [-0.0, 2.08, 9.46], [-10.84, -2.09, 12.55], [0.0, 0.0, 13.92], [-12.65, -1.04, 15.29], [-10.84, -2.09, 18.4], [0.0, 0.0, 19.76], [-12.65, -1.04, 21.13], [-10.83, -2.1, 24.18], [-12.64, 3.12, 25.52], [-12.63, -1.05, 26.88], [-0.0, 4.17, 6.72], [-1.81, 3.13, 8.1], [-1.81, 5.21, 9.46], [-0.0, 4.17, 12.55], [-1.81, 3.13, 13.92], [-1.81, 5.22, 15.29], [-0.0, 4.17, 18.4], [-1.81, 3.13, 19.76], [-1.81, 5.22, 21.13], [-12.65, 1.05, 24.18], [-1.8, 3.12, 25.5], [-1.8, 5.2, 26.95], [-3.46, 3.63, 41.06], [-1.88, 5.19, 41.28], [-1.88, 2.06, 38.92], [-3.46, 3.62, 39.0], [-3.46, 3.62, 36.75], [-5.04, 2.06, 36.75], [-1.88, 2.06, 34.5], [-3.46, 3.63, 34.55], [-3.46, 3.64, 32.35], [-1.88, 2.06, 32.28], [-1.88, 2.06, 30.23], [-3.46, 3.62, 29.99], [-3.46, 0.5, 41.06], [-1.88, 2.06, 41.28], [-1.88, 5.19, 38.92], [-3.46, 0.49, 39.0], [-3.46, 0.49, 36.75], [-5.04, -1.07, 36.75], [-1.87, 5.19, 34.49], [-3.46, 0.49, 34.55], [-3.46, 0.47, 32.35], [-1.88, 5.19, 32.26], [-1.88, 5.19, 30.19], [-3.46, 0.5, 29.99], [-6.62, 3.63, 41.06], [-5.04, -1.07, 41.28], [-5.04, 2.06, 38.92], [-6.62, 3.62, 39.0], [-6.62, 3.62, 36.75], [-8.21, 2.06, 36.75], [-5.04, 2.06, 34.5], [-6.63, 3.62, 34.55], [-6.62, 3.64, 32.35], [-5.04, 2.06, 32.28], [-5.03, 2.06, 30.22], [-6.62, 3.62, 29.99], [-6.62, 0.5, 41.06], [-5.04, 2.06, 41.28], [-5.04, -1.07, 38.92], [-6.62, 0.49, 39.0], [-6.62, 0.49, 36.75], [-8.21, -1.07, 36.75], [-5.04, -1.07, 34.49], [-6.62, 0.5, 34.55], [-6.62, 0.48, 32.35], [-5.05, -1.07, 32.26], [-5.05, -1.07, 30.19], [-6.62, 0.5, 29.99], [-9.78, 3.63, 41.06], [-8.2, -1.07, 41.28], [-8.2, 2.06, 38.92], [-9.79, 3.62, 39.0], [-9.79, 3.62, 36.75], [-11.37, 2.06, 36.75], [-8.21, 2.06, 34.5], [-9.79, 3.62, 34.55], [-9.79, 3.62, 32.35], [-8.2, 2.06, 32.27], [-8.19, 2.06, 30.21], [-9.78, 3.63, 29.99], [-9.78, 0.5, 41.06], [-8.2, 2.06, 41.28], [-8.2, -1.07, 38.92], [-9.79, 0.49, 39.0], [-9.79, 0.49, 36.75], [-11.37, -1.07, 36.75], [-8.2, -1.07, 34.5], [-9.79, 0.49, 34.55], [-9.79, 0.5, 32.35], [-8.21, -1.07, 32.27], [-8.21, -1.07, 30.21], [-9.78, 0.49, 29.99], [-0.29, 0.5, 41.06], [-11.36, -1.07, 41.28], [-11.37, 2.06, 38.92], [-0.3, 0.49, 39.0], [-0.3, 0.49, 36.75], [-1.88, 5.19, 36.75], [-11.37, 2.06, 34.49], [-0.3, 0.5, 34.55], [-0.3, 0.47, 32.35], [-11.36, 2.06, 32.27], [-11.36, 2.06, 30.2], [-0.3, 0.5, 29.99], [-0.29, 3.63, 41.06], [-11.36, 2.06, 41.28], [-11.37, -1.07, 38.92], [-0.3, 3.62, 39.0], [-0.3, 3.62, 36.75], [-1.88, 2.06, 36.75], [-11.36, -1.07, 34.5], [-0.3, 3.62, 34.55], [-0.3, 3.64, 32.35], [-11.38, -1.07, 32.28], [-11.37, -1.07, 30.22], [-0.3, 3.62, 29.99]], "relaxed_positions_A": [[-9.04, 1.04, 6.72], [-10.85, -0.0, 8.1], [-10.85, 2.08, 9.46], [-9.04, 1.04, 12.55], [-10.84, 0.0, 13.92], [-10.84, 2.09, 15.29], [-9.04, 1.04, 18.4], [-10.84, 0.0, 19.76], [-10.84, 2.09, 21.13], [-9.04, 1.04, 24.19], [-10.84, -0.0, 25.55], [-10.86, 2.08, 26.94], [-5.43, 1.04, 6.72], [-7.24, -0.0, 8.1], [-7.23, 2.08, 9.46], [-5.42, 1.04, 12.55], [-7.23, 0.0, 13.92], [-7.23, 2.09, 15.29], [-5.42, 1.04, 18.4], [-7.23, 0.0, 19.76], [-7.23, 2.09, 21.13], [-5.43, 1.03, 24.19], [-7.23, -0.0, 25.56], [-7.25, 2.08, 26.91], [-7.23, 4.17, 6.72], [-9.04, 3.13, 8.1], [-9.04, -1.05, 9.46], [-7.23, 4.17, 12.55], [-9.04, 3.13, 13.92], [-9.04, -1.04, 15.29], [-7.23, 4.17, 18.4], [-9.04, 3.13, 19.76], [-9.04, -1.04, 21.13], [-7.22, 4.17, 24.18], [-9.04, 3.13, 25.56], [-9.01, -1.05, 26.92], [-1.81, 1.04, 6.72], [-3.62, -0.0, 8.1], [-3.62, 2.08, 9.46], [-1.81, 1.04, 12.55], [-3.61, 0.0, 13.92], [-3.61, 2.09, 15.29], [-1.81, 1.04, 18.4], [-3.61, 0.0, 19.76], [-3.61, 2.09, 21.13], [-1.8, 1.03, 24.19], [-3.61, -0.01, 25.56], [-3.62, 2.08, 26.9], [-3.62, 4.17, 6.72], [-5.43, 3.13, 8.1], [-5.43, -1.05, 9.46], [-3.61, 4.17, 12.55], [-5.42, 3.13, 13.92], [-5.42, -1.04, 15.29], [-3.61, 4.17, 18.4], [-5.42, 3.13, 19.76], [-5.42, -1.04, 21.13], [-3.61, 4.18, 24.18], [-5.42, 3.13, 25.55], [-5.4, -1.05, 26.94], [-10.85, -2.09, 6.72], [-0.01, 6.26, 8.1], [-0.0, 2.08, 9.46], [-10.84, -2.09, 12.55], [0.0, 0.0, 13.92], [-12.65, -1.04, 15.29], [-10.84, -2.09, 18.4], [0.0, 0.0, 19.76], [-12.65, -1.04, 21.13], [-10.83, -2.1, 24.19], [-12.65, 3.13, 25.56], [-12.64, -1.05, 26.9], [-0.0, 4.17, 6.72], [-1.81, 3.13, 8.1], [-1.81, 5.21, 9.46], [0.0, 4.17, 12.55], [-1.81, 3.13, 13.92], [-1.81, 5.22, 15.29], [0.0, 4.17, 18.4], [-1.81, 3.13, 19.76], [-1.81, 5.22, 21.13], [-12.65, 1.05, 24.18], [-1.8, 3.13, 25.55], [-1.81, 5.21, 26.95], [-3.46, 3.63, 41.09], [-1.88, 5.19, 41.31], [-1.88, 2.06, 38.95], [-3.46, 3.62, 39.03], [-3.46, 3.62, 36.78], [-5.04, 2.06, 36.78], [-1.88, 2.06, 34.52], [-3.46, 3.62, 34.57], [-3.46, 3.65, 32.36], [-1.88, 2.06, 32.31], [-1.88, 2.06, 30.25], [-3.46, 3.62, 30.04], [-3.46, 0.5, 41.09], [-1.88, 2.06, 41.31], [-1.88, 5.19, 38.95], [-3.46, 0.49, 39.03], [-3.46, 0.49, 36.78], [-5.04, -1.07, 36.78], [-1.88, 5.19, 34.52], [-3.46, 0.5, 34.57], [-3.46, 0.47, 32.36], [-1.88, 5.19, 32.31], [-1.88, 5.19, 30.23], [-3.46, 0.5, 30.04], [-6.62, 3.63, 41.09], [-5.04, -1.07, 41.31], [-5.04, 2.06, 38.95], [-6.62, 3.62, 39.03], [-6.62, 3.62, 36.78], [-8.21, 2.06, 36.78], [-5.05, 2.06, 34.52], [-6.62, 3.62, 34.57], [-6.62, 3.64, 32.36], [-5.04, 2.06, 32.31], [-5.04, 2.06, 30.25], [-6.62, 3.62, 30.04], [-6.62, 0.5, 41.09], [-5.04, 2.06, 41.31], [-5.04, -1.07, 38.95], [-6.62, 0.49, 39.03], [-6.62, 0.49, 36.78], [-8.21, -1.07, 36.78], [-5.04, -1.07, 34.52], [-6.62, 0.5, 34.57], [-6.62, 0.48, 32.36], [-5.05, -1.07, 32.31], [-5.05, -1.07, 30.23], [-6.62, 0.5, 30.04], [-9.78, 3.63, 41.09], [-8.2, -1.07, 41.31], [-8.21, 2.06, 38.95], [-9.79, 3.62, 39.03], [-9.79, 3.62, 36.78], [-11.37, 2.06, 36.78], [-8.21, 2.06, 34.52], [-9.79, 3.63, 34.57], [-9.79, 3.62, 32.36], [-8.2, 2.06, 32.31], [-8.2, 2.06, 30.24], [-9.79, 3.62, 30.04], [-9.78, 0.5, 41.09], [-8.2, 2.06, 41.31], [-8.21, -1.07, 38.95], [-9.79, 0.49, 39.03], [-9.79, 0.49, 36.78], [-11.37, -1.07, 36.78], [-8.2, -1.07, 34.52], [-9.79, 0.49, 34.57], [-9.79, 0.5, 32.36], [-8.21, -1.07, 32.31], [-8.21, -1.07, 30.23], [-9.79, 0.49, 30.04], [-0.29, 0.5, 41.09], [-11.37, -1.07, 41.31], [-11.37, 2.06, 38.95], [-0.3, 0.49, 39.03], [-0.3, 0.49, 36.78], [-1.88, 5.19, 36.78], [-11.37, 2.06, 34.52], [-0.3, 0.5, 34.57], [-0.3, 0.48, 32.36], [-11.36, 2.06, 32.31], [-11.36, 2.06, 30.23], [-0.3, 0.5, 30.04], [-0.29, 3.63, 41.09], [-11.37, 2.06, 41.31], [-11.37, -1.07, 38.95], [-0.3, 3.62, 39.03], [-0.3, 3.62, 36.78], [-1.88, 2.06, 36.78], [-11.36, -1.07, 34.52], [-0.3, 3.62, 34.57], [-0.3, 3.64, 32.36], [-11.37, -1.07, 32.31], [-11.37, -1.07, 30.24], [-0.3, 3.62, 30.04]], "largest_force_eV_per_A": 0.033}, "notes_on_the_results": {"known_limit": "Against measurements of liquid metals on crystals with a gap, this method's works of separation did worse than predicting no change. They are those of ideal, clean faces, and can be many times the measured ones, above all on diamond, SiC and nitrides. "}, "run_times": ["structure search with the learned potential PET-MAD and D3 (180 atoms): 201 s on 16 vCPUs (Intel Xeon).", "r²SCAN+rVV10 potentials and edges of a bulk crystal in our DFT code (3 atoms): 4 s on 16 vCPUs (AMD EPYC).", "HSE06 band edges of a bulk crystal in our DFT code (3 atoms): 5 s on 16 vCPUs (AMD EPYC).", "r²SCAN+rVV10 relaxation of a slab in our DFT code, 3 runs (84 to 180 atoms): 36 to 991 s each on 16 vCPUs (AMD EPYC, Intel Xeon).", "r²SCAN+rVV10 single point of a slab in our DFT code (180 atoms): 458 s on 60 vCPUs (AMD EPYC).", "r²SCAN+rVV10 single point of a slab in our DFT code, 2 runs (84 to 96 atoms): 134 to 164 s each on 16 vCPUs (AMD EPYC, Intel Xeon)."]}